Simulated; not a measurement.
{"series": "Light impurities in NiSi, at Si vacancies", "what_changes": "the guest", "about": "These values are gathered from the members' own records, and the series may have further members that aren't given here. A pair of members is compared in the methods that have both. The methods disagree on it if two put it in opposite orders, each by more than any stated margin, and it's otherwise too close to tell if one is within that margin. Signs are counted likewise. A percentage is null where the mean size is within the margin. Agreement between methods doesn't show that they're right.", "quantities": [{"quantity": "the static solution energy from the guest's element, with the removed atom going to its own pure element, in eV", "methods_and_checks": ["Calculated in VASP, in an ideal crystal, at r²SCAN's structures, which began from learned potentials' searches. The other methods are single points. We found no sound measurement for this sort of guest and host, so these values are unchecked."], "members": [{"member": "H", "note": "The guest's element is taken as H₂ gas.", "r²SCAN": 1.43, "r²SCAN+rVV10": 1.51, "PBEsol": 1.72, "RPBE": 1.53}, {"member": "He", "note": "The guest's element is taken as He gas.", "r²SCAN": 3.15, "r²SCAN+rVV10": 3.26, "PBEsol": 3.55, "RPBE": 3.09}, {"member": "B", "note": "The guest's element is taken as α-rhombohedral B.", "r²SCAN": 1.38, "r²SCAN+rVV10": 1.39, "PBEsol": 1.54, "RPBE": 1.39}, {"member": "C", "note": "The guest's element is taken as diamond, which is not its standard state.", "r²SCAN": 3.34, "r²SCAN+rVV10": 3.37, "PBEsol": 3.52, "RPBE": 3.26}, {"member": "N", "note": "The guest's element is taken as N₂ gas. That vacancy isn't a plain one: with the guest a host atom takes another element's site.", "r²SCAN": 2.87, "r²SCAN+rVV10": 2.85, "PBEsol": 3.06, "RPBE": 3.12}, {"member": "O", "note": "The guest's element is taken as O₂ gas.", "r²SCAN": 0.59, "r²SCAN+rVV10": 0.62, "PBEsol": 1.07, "RPBE": 0.99}, {"member": "F", "note": "The guest's element is taken as F₂ gas.", "r²SCAN": -0.21, "r²SCAN+rVV10": -0.18, "PBEsol": 0.52, "RPBE": 0.24}, {"member": "P", "note": "The guest's element is taken as P₂ gas, which is not its standard state. In the lowest interstitial at least one of the host's atoms has left its own site, which may take a high barrier. The values assume that such an atom stays near, though it may go off altogether and leave the guest with a vacancy. By the quicker settings, the guest in the undisturbed crystal lies about 1.6 eV higher, and would have a higher solution energy, a stronger binding to vacancies and perhaps a lower barrier, by up to that much. Its own record lists a doubt.", "r²SCAN": -0.8, "r²SCAN+rVV10": -0.97, "PBEsol": -0.95, "RPBE": -0.41}, {"member": "S", "note": "The guest's element is taken as S₂ gas, which is not its standard state.", "r²SCAN": 0.49, "r²SCAN+rVV10": 0.33, "PBEsol": 0.31, "RPBE": 0.79}, {"member": "Cl", "note": "The guest's element is taken as Cl₂ gas. Its own record lists a doubt.", "r²SCAN": 2.42, "r²SCAN+rVV10": 2.32, "PBEsol": 2.58, "RPBE": 2.69}, {"member": "Br", "note": "The guest's element is taken as Br₂ gas, which is not its standard state. Its own record lists a doubt.", "r²SCAN": 3.18, "r²SCAN+rVV10": 3.06, "PBEsol": 3.07, "RPBE": 3.31}, {"member": "I", "note": "The guest's element is taken as I₂ gas, which is not its standard state. In the lowest interstitial at least one of the host's atoms has left its own site, which may take a high barrier. The values assume that such an atom stays near, though it may go off altogether and leave the guest with a vacancy. Its own record lists a doubt.", "r²SCAN": 4.17, "r²SCAN+rVV10": 3.98, "PBEsol": 3.77, "RPBE": 4.13}], "agreement": {"margin": 0.03, "all methods": {"on_each_member's_sign": {"agree": 11, "disagree": 1}, "on_each_pair's_order": {"agree": 60, "disagree": 3, "too_close_to_tell": 3}}, "r²SCAN+rVV10 against r²SCAN": {"on_each_member's_sign": {"agree": 12, "disagree": 0}, "on_each_pair's_order": {"agree": 65, "disagree": 0, "too_close_to_tell": 1}, "mean_difference": -0.0392, "mean_absolute_difference_as_percent_of_the_mean_size": 4.4, "mean_absolute_difference_in_changes_between_members_as_percent_of_their_mean_size": 6.5}, "PBEsol against r²SCAN": {"on_each_member's_sign": {"agree": 11, "disagree": 1}, "on_each_pair's_order": {"agree": 62, "disagree": 1, "too_close_to_tell": 3}, "mean_difference": 0.146, "mean_absolute_difference_as_percent_of_the_mean_size": 14.3, "mean_absolute_difference_in_changes_between_members_as_percent_of_their_mean_size": 19.7}, "RPBE against r²SCAN": {"on_each_member's_sign": {"agree": 11, "disagree": 1}, "on_each_pair's_order": {"agree": 63, "disagree": 1, "too_close_to_tell": 2}, "mean_difference": 0.177, "mean_absolute_difference_as_percent_of_the_mean_size": 10.3, "mean_absolute_difference_in_changes_between_members_as_percent_of_their_mean_size": 12.2}}}, {"quantity": "the static binding energy of an interstitial guest to the vacancy, positive where they attract, in eV", "methods_and_checks": ["Calculated in VASP, in an ideal crystal, at r²SCAN's structures, which began from learned potentials' searches. The other methods are single points. We found no sound measurement for this sort of guest and host, so these values are unchecked."], "members": [{"member": "H", "r²SCAN": 1.28, "r²SCAN+rVV10": 1.31, "PBEsol": 1.19, "RPBE": 1.12}, {"member": "He", "r²SCAN": 2.51, "r²SCAN+rVV10": 2.52, "PBEsol": 2.25, "RPBE": 2.28}, {"member": "B", "r²SCAN": 2.45, "r²SCAN+rVV10": 2.55, "PBEsol": 2.54, "RPBE": 2.16}, {"member": "C", "r²SCAN": 1.49, "r²SCAN+rVV10": 1.62, "PBEsol": 1.75, "RPBE": 1.27}, {"member": "N", "note": "That vacancy isn't a plain one: with the guest a host atom takes another element's site.", "r²SCAN": 0.68, "r²SCAN+rVV10": 0.73, "PBEsol": 0.8, "RPBE": 0.66}, {"member": "O", "r²SCAN": 1.09, "r²SCAN+rVV10": 1.14, "PBEsol": 1.1, "RPBE": 0.91}, {"member": "F", "r²SCAN": 2.44, "r²SCAN+rVV10": 2.53, "PBEsol": 2.44, "RPBE": 2.16}, {"member": "P", "note": "In the lowest interstitial at least one of the host's atoms has left its own site, which may take a high barrier. The values assume that such an atom stays near, though it may go off altogether and leave the guest with a vacancy. By the quicker settings, the guest in the undisturbed crystal lies about 1.6 eV higher, and would have a higher solution energy, a stronger binding to vacancies and perhaps a lower barrier, by up to that much. Its own record lists a doubt.", "r²SCAN": 4.28, "r²SCAN+rVV10": 4.43, "PBEsol": 4.52, "RPBE": 3.83}, {"member": "S", "r²SCAN": 4.16, "r²SCAN+rVV10": 4.3, "PBEsol": 4.28, "RPBE": 3.67}, {"member": "Cl", "note": "Its own record lists a doubt.", "r²SCAN": 3.93, "r²SCAN+rVV10": 4.07, "PBEsol": 4.09, "RPBE": 3.44}, {"member": "Br", "note": "Its own record lists a doubt.", "r²SCAN": 3.99, "r²SCAN+rVV10": 4.13, "PBEsol": 4.18, "RPBE": 3.5}, {"member": "I", "note": "In the lowest interstitial at least one of the host's atoms has left its own site, which may take a high barrier. The values assume that such an atom stays near, though it may go off altogether and leave the guest with a vacancy. Its own record lists a doubt.", "r²SCAN": 4.4, "r²SCAN+rVV10": 4.55, "PBEsol": 4.58, "RPBE": 3.95}], "agreement": {"margin": 0.03, "all methods": {"on_each_member's_sign": {"agree": 12, "disagree": 0}, "on_each_pair's_order": {"agree": 63, "disagree": 2, "too_close_to_tell": 1}}, "r²SCAN+rVV10 against r²SCAN": {"on_each_member's_sign": {"agree": 12, "disagree": 0}, "on_each_pair's_order": {"agree": 63, "disagree": 0, "too_close_to_tell": 3}, "mean_difference": 0.0983, "mean_absolute_difference_as_percent_of_the_mean_size": 3.6, "mean_absolute_difference_in_changes_between_members_as_percent_of_their_mean_size": 3.6}, "PBEsol against r²SCAN": {"on_each_member's_sign": {"agree": 12, "disagree": 0}, "on_each_pair's_order": {"agree": 63, "disagree": 2, "too_close_to_tell": 1}, "mean_difference": 0.085, "mean_absolute_difference_as_percent_of_the_mean_size": 5.3, "mean_absolute_difference_in_changes_between_members_as_percent_of_their_mean_size": 10.4}, "RPBE against r²SCAN": {"on_each_member's_sign": {"agree": 12, "disagree": 0}, "on_each_pair's_order": {"agree": 65, "disagree": 0, "too_close_to_tell": 1}, "mean_difference": -0.313, "mean_absolute_difference_as_percent_of_the_mean_size": 11.5, "mean_absolute_difference_in_changes_between_members_as_percent_of_their_mean_size": 11.4}}}]}